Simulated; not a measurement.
{"formula": "Fe9Rh7", "space_group": "Pm-3m", "property": "magnetic ground state among collinear orders", "method": {"name": "r²SCAN", "program": "dft", "known_error": "On metals of V to Ni other than oxides and halides in our tests, it told rightly whether a magnet has a net moment or is an antiferromagnet in 82 of 96, made strong magnets' net moments 14% too large on average, and gave moments to 13 of 22 that have no magnetic order. Its competing phases and elements may have used any of our builds. Put on one zero, their energies agreed within 0.13 meV per atom in nine of ten, but about one magnetic run in fifty ended in another state."}, "notes": ["The moments are spins alone, and a site's is that within a sphere whose radius is about 0.4 of its atom's shortest bond.", "A label such as Fe1 counts that element's sites, in the structure's order.", "Moments that are too large can reverse the polarisation's sign, as they do in iron.", "In our tests r²SCAN made most magnetic metals' net moments too large, a few by over half. A weak moment can be several times too large, and even a large one may not be real."], "caution": "Some of these results are doubtful; see the notes after them.", "structure": {"cell": {"a": 5.96}, "sites": [["Fe", "1a", 0, 0, 0], ["Fe", "8g", 0.2473, 0.2473, 0.2473], ["Rh", "1b", 0.5, 0.5, 0.5], ["Rh", "3c", 0, 0.5, 0.5], ["Rh", "3d", 0.5, 0, 0]], "relaxed_in": "r²SCAN", "starting_structure": "a guess, made by putting other elements into another crystal's structure, and relaxing or resizing it with learned potentials"}, "values": {"magnetic_order": "ferromagnetic", "kind_of_order_is_decided_in_this_method": true, "net_moment_μB_per_formula_unit": 36.03, "magnetisation_T": 1.98, "site_moments_μB": {"Fe1": 2.84, "Fe2": 3.37, "Rh1": 1.07, "Rh2": 1.06, "Rh3": 1.06}, "spin_polarisation_at_fermi_level_percent": -73, "list_of_orders": [{"order": "parallel spins", "energy_meV_per_magnetic_atom": 0}, {"order": "spins opposed in none of the Fe1–Fe2 pairs at 2.55 Å and 1/3 of the Fe2–Fe2 pairs at 3.01 Å", "energy_meV_per_magnetic_atom": 89}, {"order": "spins opposed in none of the Fe1–Fe2 pairs at 2.55 Å and 2/3 of the Fe2–Fe2 pairs at 3.01 Å", "energy_meV_per_magnetic_atom": 168}, {"order": "spins opposed in all of the Fe1–Fe2 pairs at 2.55 Å and none of the Fe2–Fe2 pairs at 3.01 Å", "energy_meV_per_magnetic_atom": 225}]}, "ground_state": {"method": "r²SCAN", "program": "dft", "energy_above_hull_meV_per_atom": 0}, "notes_on_the_results": {"notes": ["By their coarse meshes of k-points, the list's energies can be several meV off.", "The polarisation is averaged over about 0.1 eV, and is negative since it favours the minority spin.", "This is the lowest state found from 15 collinear starts. The list's distances and energies, per Fe, are from rougher runs with fewer k-points, on the structure relaxed from parallel spins. With the two compared states relaxed and with the full k-points, the best other state lies 81 meV per Fe higher. The list leaves out further states, from +185 up.", "The ground state leaves out spin–orbit coupling, which is strong on Rh, and can change or remove the moments, and with them the order and any gap."]}}